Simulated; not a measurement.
{"formula": "Nb(AsF6)F4", "space_group": "P-1", "property": "effective masses", "method": {"name": "r²SCAN+rVV10 without spin–orbit coupling or phonons, as the bare bands' conductivity masses, averaged over each edge's carriers at 300 K", "program": "The DFT code and BoltzTraP2 26.3.1"}, "notes": ["A carrier's mass is the harmonic mean over directions.", "The distance to the next band is the least at one k-point, among the states within 0.1 eV of the edge.", "A density-of-states mass gives the effective density of states at 300 K, and can lie under the conductivity mass where a band isn't parabolic.", "Values are capped at 50 mₑ. A heavier mass is only rough, and the interpolation's noise can make it far too light.", "Coordinates of k are in the reciprocal axes of the conventional cell.", "The remaining notes are on the crystal's structure and ground state.", "The gap of a halide in r²SCAN+rVV10 is typically 25 to 35% too narrow, by our tests."], "caution": "Some of these results are doubtful; see the notes after them.", "structure": {"cell": {"a": 5.574, "b": 6.812, "c": 9.284, "alpha": 87.6, "beta": 73.17, "gamma": 78.76}, "sites": [["Nb", "2i", 0.1662, 0.3666, 0.2299], ["As", "2i", 0.4613, 0.2559, 0.6932], ["F", "2i", 0.0032, 0.2207, 0.1438], ["F", "2i", 0.0928, 0.2772, 0.4245], ["F", "2i", 0.1572, 0.5947, 0.1172], ["F", "2i", 0.2152, 0.4603, 0.66], ["F", "2i", 0.254, 0.0969, 0.7242], ["F", "2i", 0.2892, 0.9127, 0.2762], ["F", "2i", 0.3395, 0.5517, 0.3424], ["F", "2i", 0.3591, 0.3395, 0.8769], ["F", "2i", 0.4381, 0.7848, 0.4959], ["F", "2i", 0.494, 0.2409, 0.1458]], "relaxed_in": "r²SCAN+rVV10", "starting_structure": "a guess, made by putting other elements into another crystal's structure, and relaxing or resizing it with learned potentials"}, "values": {"electron_mass_mₑ": 11, "electron_masses_by_direction_mₑ": {"along a": 3.7, "normal to the ac plane": "over 50", "normal to the ab plane": "over 50"}, "electron_density_of_states_mass_mₑ": 12, "effective_density_of_conduction_states_at_300_K_per_cm3": 1.1e+21, "conduction_bottom_at": "zone-boundary point k = (0, 0, 0.5)", "distance_to_the_next_conduction_band_eV": 0.01, "hole_mass_mₑ": "over 50", "hole_masses_by_direction_mₑ": {"at 16° from [110]": "over 50", "at 27° from [1−1−1]": "over 50", "at 8° from [01−1]": "over 50"}, "hole_density_of_states_mass_mₑ": 29, "effective_density_of_valence_states_at_300_K_per_cm3": 3.9e+21, "valence_top_at": "Γ", "distance_to_the_next_valence_band_eV": 0.0}, "ground_state": {"method": "r²SCAN+rVV10", "program": "dft", "energy_above_hull_meV_per_atom": 0, "magnetic_order": "none"}, "notes_on_the_results": {"notes": ["The conduction band comes within 0.02 eV of its bottom at Γ too.", "Electrons, whose edge lies at the zone-boundary point k = (0, 0, 0.5): 3.73 mₑ along a, 72 normal to the ac plane and 660 normal to the ab plane, with a harmonic mean of 10.6. Their band comes within 0.02 eV of that edge at Γ, where the gap counts as direct. Their density-of-states mass, with all bands and valleys, is 12.1 mₑ. At the edge's own wavevector, the next band lies 0.06 eV higher. Among the states within 0.1 eV of the edge, that vertical distance falls to about 0.01 eV.", "Holes, whose edge lies at Γ: 61 mₑ at 16° from [110], 110 at 27° from [1−1−1] and 180 at 8° from [01−1], with a harmonic mean of 98. Their density-of-states mass, with all bands and valleys, is 28.7 mₑ. At the edge's own wavevector, the next band lies 0.04 eV lower. Among the states within 0.1 eV of the edge, that vertical distance falls to zero.", "A check of the slopes at some points suggests that the interpolation makes the holes about 11% too heavy."], "on_the_method": {"known_error": "We have no test on bands as narrow as its electrons' and holes', whose masses depend strongly on the functional, and whose real carriers often hop as small polarons."}}, "run_times": {"this_property": ["r²SCAN+rVV10 single point with band energies, 4 runs (24 atoms, 32 k-points): from 16 s (bands at 85 k-points) to 38 s (bands at 320 k-points) on 16 vCPUs (AMD EPYC), summing to 1.9 min.", "BoltzTraP2, band interpolation and Boltzmann transport (24 atoms, 11 bands, 275 irreducible k-points): 5 s on 4 vCPUs (Intel Xeon).", "Together these used 31 vCPU-minutes."]}}